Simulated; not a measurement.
{"series": "Wet etching by HF with H₃PO₄, with 3 further water molecules: Si–OSi(OH)₃, with OH or F on the centre", "what_changes": "the number of F groups on the centre", "about": "These values are gathered from the members' own records, and the series may have further members that aren't given here. A pair of members is compared in the methods that have both. The methods disagree on it if two put it in opposite orders, each by more than any stated margin, and it's otherwise too close to tell if one is within that margin. Signs are counted likewise. A percentage is null where the mean size is within the margin. Agreement between methods doesn't show that they're right.", "quantities": [{"quantity": "the free-energy barrier at 25 °C, in kJ/mol, as the largest rise from the separate reactants, their complex or an intermediate", "methods_and_checks": ["Each cluster is a free molecule, whose name gives the bond that breaks after a dash, or as atoms 1 and 2 of its SMILES, and one step's rate isn't a film's etch rate. The functionals' values are def2-TZVPD single points by PySCF 2.15.1, in SMD water unless another continuum is named, on B3LYP-D4's structures, which a learned potential proposed, and with B3LYP-D4's vibrations. Any CCSD(T) is Psi4 1.11's DLPNO, with MP2's correction to the basis limit and ωB97M-V's solvation. The separate reactants are the cluster alone, and the etchant with its waters, each at 1 mol/L but for water, which is pure. Every method's barrier is along the path whose top is the lowest found by ωB97M-V, though it may start from a minimum beside that path, and every method's highest free energy is on that same path, which needn't be the lowest by the other methods. These calculations missed their check against measurements. ωB97M-V's barriers are 13 kJ/mol (17%) off on average for molecules in water, and order 49 of 53 clearly different pairs rightly, but its differences are about as far off as the measured ones are large. Against films' etch rates it's 27 kJ/mol (30%) off for Si, Ge and their compounds, and 44 (54%) too low for metals' oxides. It orders only 24 of 35 clear pairs of films rightly, and wrongly makes nitride faster than silica in dilute HF, and Ge slower than Si in H₂O₂.", "The etchant's parts start together, and the cost of bringing them together from a dilute bath is left out."], "members": [{"member": "Si(OH)₃–OSi(OH)₃", "note": "Associative. Its zero leaves out the coming together of HF and H₃PO₄ from a dilute bath, whose free energy is +3 kJ/mol by ωB97M-V at 1 mol/L, from three waters round each.", "ωB97M-V": 59.7, "PBE0-D3(BJ)": 54.4, "r²SCAN-D4": 47.2, "LC-ωPBE-D3(BJ)": 61.7, "ωB97M-V in C-PCM": 64.8}, {"member": "Si(OH)₂F–OSi(OH)₃", "note": "Associative. Its zero leaves out the coming together of HF and H₃PO₄ from a dilute bath, whose free energy is +3 kJ/mol by ωB97M-V at 1 mol/L, from three waters round each.", "PBE0-D3(BJ)": 40.3, "r²SCAN-D4": 31.8, "LC-ωPBE-D3(BJ)": 47.9, "ωB97M-V in C-PCM": 55.1}, {"member": "Si(OH)F₂–OSi(OH)₃", "note": "Associative. Its zero leaves out the coming together of HF and H₃PO₄ from a dilute bath, whose free energy is +3 kJ/mol by ωB97M-V at 1 mol/L, from three waters round each.", "ωB97M-V": 37.4, "PBE0-D3(BJ)": 35.6, "r²SCAN-D4": 33.6, "LC-ωPBE-D3(BJ)": 41.5, "ωB97M-V in C-PCM": 51.3}, {"member": "SiF₃–OSi(OH)₃", "note": "Associative. Its zero leaves out the coming together of HF and H₃PO₄ from a dilute bath, whose free energy is +3 kJ/mol by ωB97M-V at 1 mol/L, from three waters round each.", "ωB97M-V": 34.6, "PBE0-D3(BJ)": 38.9, "r²SCAN-D4": 28.3, "LC-ωPBE-D3(BJ)": 35.5, "ωB97M-V in C-PCM": 49.7}]}, {"quantity": "the path's highest free energy above the separate reactants at 25 °C, in kJ/mol", "methods_and_checks": ["Each cluster is a free molecule, whose name gives the bond that breaks after a dash, or as atoms 1 and 2 of its SMILES, and one step's rate isn't a film's etch rate. The functionals' values are def2-TZVPD single points by PySCF 2.15.1, in SMD water unless another continuum is named, on B3LYP-D4's structures, which a learned potential proposed, and with B3LYP-D4's vibrations. Any CCSD(T) is Psi4 1.11's DLPNO, with MP2's correction to the basis limit and ωB97M-V's solvation. The separate reactants are the cluster alone, and the etchant with its waters, each at 1 mol/L but for water, which is pure. Every method's barrier is along the path whose top is the lowest found by ωB97M-V, though it may start from a minimum beside that path, and every method's highest free energy is on that same path, which needn't be the lowest by the other methods. These calculations missed their check against measurements. ωB97M-V's barriers are 13 kJ/mol (17%) off on average for molecules in water, and order 49 of 53 clearly different pairs rightly, but its differences are about as far off as the measured ones are large. Against films' etch rates it's 27 kJ/mol (30%) off for Si, Ge and their compounds, and 44 (54%) too low for metals' oxides. It orders only 24 of 35 clear pairs of films rightly, and wrongly makes nitride faster than silica in dilute HF, and Ge slower than Si in H₂O₂.", "The etchant's parts start together, and the cost of bringing them together from a dilute bath is left out."], "members": [{"member": "Si(OH)₃–OSi(OH)₃", "ωB97M-V": 59.7, "PBE0-D3(BJ)": 54.4, "r²SCAN-D4": 47.2, "LC-ωPBE-D3(BJ)": 61.7, "ωB97M-V in C-PCM": 64.8}, {"member": "Si(OH)₂F–OSi(OH)₃", "PBE0-D3(BJ)": 40.3, "r²SCAN-D4": 31.8, "LC-ωPBE-D3(BJ)": 47.9, "ωB97M-V in C-PCM": 55.1}, {"member": "Si(OH)F₂–OSi(OH)₃", "ωB97M-V": 37.4, "PBE0-D3(BJ)": 35.2, "r²SCAN-D4": 26.3, "LC-ωPBE-D3(BJ)": 41.5, "ωB97M-V in C-PCM": 51.3}, {"member": "SiF₃–OSi(OH)₃", "ωB97M-V": 34.6, "PBE0-D3(BJ)": 38.9, "r²SCAN-D4": 25.6, "LC-ωPBE-D3(BJ)": 35.5, "ωB97M-V in C-PCM": 49.7}]}]}